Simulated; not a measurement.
{"formula": "LaIr4Zn", "space_group": "P-6m2", "property": "Bader charges", "method": {"name": "r²SCAN, with Bader's analysis of the density", "program": "our DFT code", "known_error": "In our tests on over 100 crystals, our DFT code's and VASP's mean charges of an element differed by 0.01 e in the median, and by about 0.3 e at most, in perchlorates, where our DFT code's match a calculation with all the electrons."}, "notes": ["Sites are numbered by element in the order of the structure's list, and are given only where an element's atoms differ by 0.05 e or more.", "A Bader charge is not an oxidation state: in a salt it's usually smaller, and in an alloy it also counts how the atoms share the space.", "Our own script averages the atoms' charges, and gives any maximum of the density on a bond between two like atoms of a non-metal or metalloid to those atoms.", "Electrons between the atoms, as in an electride, count as an atom's unless the density has a maximum there.", "The values leave out spin–orbit coupling."], "values": {"mean_charges_e": {"La": 1.68, "Ir": -0.52, "Zn": 0.39}, "charges_of_unlike_sites_e": {"Ir1": -0.44, "Ir2": -0.55}, "mean_basin_volumes_Å3": {"La": 19.5, "Ir": 18.6, "Zn": 11.4}}, "structure": {"cell": {"a": 5.371, "c": 4.218}, "sites": [["La", "1a", 0, 0, 0], ["Ir", "1c", "1/3", "2/3", 0], ["Ir", "3k", 0.501, 0.499, 0.5], ["Zn", "1e", "2/3", "1/3", 0]], "relaxed_in": "r²SCAN", "starting_structure": "a guess, made by putting other elements into another crystal's structure, and relaxing or resizing it with learned potentials"}, "ground_state": {"method": "r²SCAN", "program": "our DFT code", "energy_above_hull_meV_per_atom": 0, "magnetic_order": "none"}, "run_times": {"this_property": ["Our DFT code, r²SCAN single point with Bader charges (6 atoms, 972 k-points): 33 s on 4 vCPUs (AMD EPYC)."]}}